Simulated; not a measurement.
{"series": "The slip by 1/2[1 -1 0] on (1 1 1) in rock-salt crystals", "what_changes": "the crystal", "about": "These values are gathered from the members' own records, and the series may have further members that aren't given here. A pair of members is compared in the methods that have both. The methods disagree on it if two put it in opposite orders, each by more than any stated margin, and it's otherwise too close to tell if one is within that margin. Signs are counted likewise. A percentage is null where the mean size is within the margin. Agreement between methods doesn't show that they're right.", "quantities": [{"quantity": "the highest energy on the straight path, in mJ/m²", "methods_and_checks": ["r²SCAN relaxed a member in the DFT code, with plane waves and PAW, and any other functional is a single point on that structure, scaled to its own volume but for HSE06 and TASK. The energy of slip hasn't been checked against measurements."], "members": [{"member": "MgO", "r2SCAN": 2507.0, "HSE06": 2465.0, "PBEsol": 2326.0, "LDA": 2533.0}, {"member": "ScN", "r2SCAN": 2778.0, "HSE06": 2854.0, "PBEsol": 2778.0, "LDA": 2946.0}, {"member": "TiC", "r2SCAN": 3825.0, "PBEsol": 3976.0, "RPBE": 3470.0, "LDA": 4160.0}, {"member": "TiN", "r2SCAN": 2407.0, "PBEsol": 2506.0, "RPBE": 2060.0, "LDA": 2689.0}, {"member": "ZrC", "r2SCAN": 3285.0, "PBEsol": 3444.0, "RPBE": 3052.0, "LDA": 3565.0}, {"member": "ZrN", "r2SCAN": 2104.0, "PBEsol": 2344.0, "RPBE": 1921.0, "LDA": 2489.0}, {"member": "NbC", "r2SCAN": 2500.0, "PBEsol": 2707.0, "RPBE": 2331.0, "LDA": 2811.0}, {"member": "HfC", "r2SCAN": 3639.0, "PBEsol": 3754.0, "RPBE": 3321.0, "LDA": 3899.0}, {"member": "HfN", "r2SCAN": 1931.0, "PBEsol": 2224.0, "RPBE": 1731.0, "LDA": 2408.0}, {"member": "TaC", "r2SCAN": 2632.0, "PBEsol": 2823.0, "RPBE": 2446.0, "LDA": 2926.0}, {"member": "PbS", "note": "Bonds far from the fault changed by up to 0.13 Å (4%), so the crystal is soft or unstable, and the energy depends on the cell's height.", "r2SCAN": 514.0, "HSE06": 489.0, "PBEsol": 619.0, "LDA": 694.0}, {"member": "PbSe", "note": "Bonds far from the fault changed by up to 0.13 Å (4%), so the crystal is soft or unstable, and the energy depends on the cell's height.", "r2SCAN": 476.0, "HSE06": 460.0, "PBEsol": 587.0, "LDA": 657.0}, {"member": "PbTe", "note": "Bonds far from the fault changed by up to 0.16 Å (5%), so the crystal is soft or unstable, and the energy depends on the cell's height.", "r2SCAN": 408.0, "HSE06": 406.0, "PBEsol": 549.0, "LDA": 610.0}], "agreement": {"margin": 5.0, "all methods": {"on_each_member's_sign": {"agree": 13, "disagree": 0}, "on_each_pair's_order": {"agree": 74, "disagree": 4}}, "PBEsol against r2SCAN": {"on_each_member's_sign": {"agree": 13, "disagree": 0}, "on_each_pair's_order": {"agree": 74, "disagree": 4}, "mean_difference": 125.0, "mean_absolute_difference_as_percent_of_the_mean_size": 6.9, "mean_absolute_difference_in_changes_between_members_as_percent_of_their_mean_size": 9.5}, "LDA against r2SCAN": {"on_each_member's_sign": {"agree": 13, "disagree": 0}, "on_each_pair's_order": {"agree": 76, "disagree": 2}, "mean_difference": 260.0, "mean_absolute_difference_as_percent_of_the_mean_size": 11.7, "mean_absolute_difference_in_changes_between_members_as_percent_of_their_mean_size": 9.8}, "RPBE against r2SCAN": {"on_each_member's_sign": {"agree": 8, "disagree": 0}, "on_each_pair's_order": {"agree": 28, "disagree": 0}, "mean_difference": -249.0, "mean_absolute_difference_as_percent_of_the_mean_size": 8.9, "mean_absolute_difference_in_changes_between_members_as_percent_of_their_mean_size": 10.8}, "HSE06 against r2SCAN": {"on_each_member's_sign": {"agree": 5, "disagree": 0}, "on_each_pair's_order": {"agree": 10, "disagree": 0}, "mean_difference": -1.8, "mean_absolute_difference_as_percent_of_the_mean_size": 2.4, "mean_absolute_difference_in_changes_between_members_as_percent_of_their_mean_size": 3.8}}}, {"quantity": "the highest energy on the path that relaxes sideways, in mJ/m²", "methods_and_checks": ["r²SCAN relaxed a member in the DFT code, with plane waves and PAW, and any other functional is a single point on that structure, scaled to its own volume but for HSE06 and TASK. The energy of slip hasn't been checked against measurements."], "members": [{"member": "TiC", "r2SCAN": 2934.0, "PBEsol": 2938.0, "RPBE": 2669.0, "LDA": 3053.0}, {"member": "TiN", "r2SCAN": 1661.0, "PBEsol": 1669.0, "RPBE": 1441.0, "LDA": 1766.0}, {"member": "ZrN", "r2SCAN": 1514.0, "PBEsol": 1623.0, "RPBE": 1396.0, "LDA": 1702.0}, {"member": "NbC", "r2SCAN": 1602.0, "PBEsol": 1671.0, "RPBE": 1477.0, "LDA": 1730.0}, {"member": "HfN", "r2SCAN": 1434.0, "PBEsol": 1562.0, "RPBE": 1305.0, "LDA": 1657.0}, {"member": "TaC", "r2SCAN": 1651.0, "PBEsol": 1705.0, "RPBE": 1514.0, "LDA": 1761.0}, {"member": "PbS", "note": "Bonds far from the fault changed by up to 0.13 Å (4%), so the crystal is soft or unstable, and the energy depends on the cell's height.", "r2SCAN": 324.0, "HSE06": 320.0, "PBEsol": 358.0, "LDA": 393.0}, {"member": "PbSe", "note": "Bonds far from the fault changed by up to 0.13 Å (4%), so the crystal is soft or unstable, and the energy depends on the cell's height.", "r2SCAN": 294.0, "HSE06": 289.0, "PBEsol": 331.0, "LDA": 364.0}, {"member": "PbTe", "note": "Bonds far from the fault changed by up to 0.16 Å (5%), so the crystal is soft or unstable, and the energy depends on the cell's height.", "r2SCAN": 259.0, "HSE06": 259.0, "PBEsol": 317.0, "LDA": 349.0}], "agreement": {"margin": 5.0, "all methods": {"on_each_member's_sign": {"agree": 9, "disagree": 0}, "on_each_pair's_order": {"agree": 34, "disagree": 2}}, "PBEsol against r2SCAN": {"on_each_member's_sign": {"agree": 9, "disagree": 0}, "on_each_pair's_order": {"agree": 34, "disagree": 1, "too_close_to_tell": 1}, "mean_difference": 55.7, "mean_absolute_difference_as_percent_of_the_mean_size": 4.3, "mean_absolute_difference_in_changes_between_members_as_percent_of_their_mean_size": 5.1}, "LDA against r2SCAN": {"on_each_member's_sign": {"agree": 9, "disagree": 0}, "on_each_pair's_order": {"agree": 35, "disagree": 0, "too_close_to_tell": 1}, "mean_difference": 122.0, "mean_absolute_difference_as_percent_of_the_mean_size": 9.4, "mean_absolute_difference_in_changes_between_members_as_percent_of_their_mean_size": 6.0}, "RPBE against r2SCAN": {"on_each_member's_sign": {"agree": 6, "disagree": 0}, "on_each_pair's_order": {"agree": 13, "disagree": 2}, "mean_difference": -166.0, "mean_absolute_difference_as_percent_of_the_mean_size": 9.2, "mean_absolute_difference_in_changes_between_members_as_percent_of_their_mean_size": 12.9}, "HSE06 against r2SCAN": {"on_each_member's_sign": {"agree": 3, "disagree": 0}, "on_each_pair's_order": {"agree": 3, "disagree": 0}, "mean_difference": -3.0, "mean_absolute_difference_as_percent_of_the_mean_size": 1.0, "mean_absolute_difference_in_changes_between_members_as_percent_of_their_mean_size": 7.7}}}]}